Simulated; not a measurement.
{"series": "Wet etching by HF₂⁻, with 4 further water molecules: Ge(SiH₃)–SiH₃, with H or OH on the centre", "what_changes": "the number of OH groups on the centre", "about": "These values are gathered from the members' own records, and the series may have further members that aren't given here. A pair of members is compared in the methods that have both. The methods disagree on it if two put it in opposite orders, each by more than any stated margin, and it's otherwise too close to tell if one is within that margin. Signs are counted likewise. A percentage is null where the mean size is within the margin. Agreement between methods doesn't show that they're right.", "quantities": [{"quantity": "the free-energy barrier at 25 °C, in kJ/mol, as the largest rise from the separate reactants, their complex or an intermediate", "methods_and_checks": ["Each cluster is a free molecule, whose name gives the bond that breaks after a dash, or as atoms 1 and 2 of its SMILES, and one step's rate isn't a film's etch rate. The functionals' values are def2-TZVPD single points by PySCF 2.15.1, in SMD water unless another continuum is named, on B3LYP-D4's structures, which a learned potential proposed, and with B3LYP-D4's vibrations. Any CCSD(T) is Psi4 1.11's DLPNO, with MP2's correction to the basis limit and ωB97M-V's solvation. The separate reactants are the cluster alone, and the etchant with its waters, each at 1 mol/L but for water, which is pure. Every method's barrier is along the path whose top is the lowest found by ωB97M-V, though it may start from a minimum beside that path, and every method's highest free energy is on that same path, which needn't be the lowest by the other methods. These calculations missed their check against measurements. ωB97M-V's barriers are 13 kJ/mol (17%) off on average for molecules in water, and order 49 of 53 clearly different pairs rightly, but its differences are about as far off as the measured ones are large. Against films' etch rates it's 27 kJ/mol (30%) off for Si, Ge and their compounds, and 44 (54%) too low for metals' oxides. It orders only 24 of 35 clear pairs of films rightly, and wrongly makes nitride faster than silica in dilute HF, and Ge slower than Si in H₂O₂."], "members": [{"member": "GeH₂(SiH₃)–SiH₃", "note": "Direct.", "ωB97M-V": 163.4, "PBE0-D3(BJ)": 163.4, "r²SCAN-D4": 156.6, "LC-ωPBE-D3(BJ)": 175.8, "ωB97M-V in C-PCM": 161.4}, {"member": "Ge(SiH₃)(OH)₂–SiH₃", "note": "Direct.", "ωB97M-V": 141.5, "PBE0-D3(BJ)": 136.3, "r²SCAN-D4": 130.2, "LC-ωPBE-D3(BJ)": 157.7, "ωB97M-V in C-PCM": 136.7}], "agreement": {"margin": 4.0, "all methods": {"on_each_member's_sign": {"agree": 2, "disagree": 0}, "on_each_pair's_order": {"agree": 1, "disagree": 0}}, "PBE0-D3(BJ) against ωB97M-V": {"on_each_member's_sign": {"agree": 2, "disagree": 0}, "on_each_pair's_order": {"agree": 1, "disagree": 0}, "mean_difference": -2.6, "mean_absolute_difference_as_percent_of_the_mean_size": 1.7, "mean_absolute_difference_in_changes_between_members_as_percent_of_their_mean_size": 23.7}, "r²SCAN-D4 against ωB97M-V": {"on_each_member's_sign": {"agree": 2, "disagree": 0}, "on_each_pair's_order": {"agree": 1, "disagree": 0}, "mean_difference": -9.05, "mean_absolute_difference_as_percent_of_the_mean_size": 5.9, "mean_absolute_difference_in_changes_between_members_as_percent_of_their_mean_size": 20.5}, "LC-ωPBE-D3(BJ) against ωB97M-V": {"on_each_member's_sign": {"agree": 2, "disagree": 0}, "on_each_pair's_order": {"agree": 1, "disagree": 0}, "mean_difference": 14.3, "mean_absolute_difference_as_percent_of_the_mean_size": 9.4, "mean_absolute_difference_in_changes_between_members_as_percent_of_their_mean_size": 17.4}, "ωB97M-V in C-PCM against ωB97M-V": {"on_each_member's_sign": {"agree": 2, "disagree": 0}, "on_each_pair's_order": {"agree": 1, "disagree": 0}, "mean_difference": -3.4, "mean_absolute_difference_as_percent_of_the_mean_size": 2.2, "mean_absolute_difference_in_changes_between_members_as_percent_of_their_mean_size": 12.8}}}, {"quantity": "the path's highest free energy above the separate reactants at 25 °C, in kJ/mol", "methods_and_checks": ["Each cluster is a free molecule, whose name gives the bond that breaks after a dash, or as atoms 1 and 2 of its SMILES, and one step's rate isn't a film's etch rate. The functionals' values are def2-TZVPD single points by PySCF 2.15.1, in SMD water unless another continuum is named, on B3LYP-D4's structures, which a learned potential proposed, and with B3LYP-D4's vibrations. Any CCSD(T) is Psi4 1.11's DLPNO, with MP2's correction to the basis limit and ωB97M-V's solvation. The separate reactants are the cluster alone, and the etchant with its waters, each at 1 mol/L but for water, which is pure. Every method's barrier is along the path whose top is the lowest found by ωB97M-V, though it may start from a minimum beside that path, and every method's highest free energy is on that same path, which needn't be the lowest by the other methods. These calculations missed their check against measurements. ωB97M-V's barriers are 13 kJ/mol (17%) off on average for molecules in water, and order 49 of 53 clearly different pairs rightly, but its differences are about as far off as the measured ones are large. Against films' etch rates it's 27 kJ/mol (30%) off for Si, Ge and their compounds, and 44 (54%) too low for metals' oxides. It orders only 24 of 35 clear pairs of films rightly, and wrongly makes nitride faster than silica in dilute HF, and Ge slower than Si in H₂O₂."], "members": [{"member": "GeH₂(SiH₃)–SiH₃", "ωB97M-V": 163.4, "PBE0-D3(BJ)": 163.4, "r²SCAN-D4": 156.6, "LC-ωPBE-D3(BJ)": 175.8, "ωB97M-V in C-PCM": 161.4}, {"member": "Ge(SiH₃)(OH)₂–SiH₃", "ωB97M-V": 141.5, "PBE0-D3(BJ)": 136.3, "r²SCAN-D4": 130.2, "LC-ωPBE-D3(BJ)": 157.7, "ωB97M-V in C-PCM": 136.7}], "agreement": {"margin": 4.0, "all methods": {"on_each_member's_sign": {"agree": 2, "disagree": 0}, "on_each_pair's_order": {"agree": 1, "disagree": 0}}, "PBE0-D3(BJ) against ωB97M-V": {"on_each_member's_sign": {"agree": 2, "disagree": 0}, "on_each_pair's_order": {"agree": 1, "disagree": 0}, "mean_difference": -2.6, "mean_absolute_difference_as_percent_of_the_mean_size": 1.7, "mean_absolute_difference_in_changes_between_members_as_percent_of_their_mean_size": 23.7}, "r²SCAN-D4 against ωB97M-V": {"on_each_member's_sign": {"agree": 2, "disagree": 0}, "on_each_pair's_order": {"agree": 1, "disagree": 0}, "mean_difference": -9.05, "mean_absolute_difference_as_percent_of_the_mean_size": 5.9, "mean_absolute_difference_in_changes_between_members_as_percent_of_their_mean_size": 20.5}, "LC-ωPBE-D3(BJ) against ωB97M-V": {"on_each_member's_sign": {"agree": 2, "disagree": 0}, "on_each_pair's_order": {"agree": 1, "disagree": 0}, "mean_difference": 14.3, "mean_absolute_difference_as_percent_of_the_mean_size": 9.4, "mean_absolute_difference_in_changes_between_members_as_percent_of_their_mean_size": 17.4}, "ωB97M-V in C-PCM against ωB97M-V": {"on_each_member's_sign": {"agree": 2, "disagree": 0}, "on_each_pair's_order": {"agree": 1, "disagree": 0}, "mean_difference": -3.4, "mean_absolute_difference_as_percent_of_the_mean_size": 2.2, "mean_absolute_difference_in_changes_between_members_as_percent_of_their_mean_size": 12.8}}}]}